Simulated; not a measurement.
{"series": "The wires of OsSi (CsCl type) along [110]", "what_changes": "the diameter, and with it the cross-section's shape and any surplus element", "about": "These values are gathered from the members' own records, and the series may have further members that aren't given here. A pair of members is compared in the methods that have both. The methods disagree on it if two put it in opposite orders, each by more than any stated margin, and it's otherwise too close to tell if one is within that margin. Signs are counted likewise. A percentage is null where the mean size is within the margin. Agreement between methods doesn't show that they're right.", "quantities": [{"quantity": "the ballistic conductance per area along [110], in 1/(fΩ m²)", "methods_and_checks": [{"for": ["0.48 nm, of Os3Si3", "0.97 nm, of Os12Si12", "1.18 nm, of Os18Si18"], "about": "Plane-wave DFT in VASP, for perfect, free-standing cuts through the crystal, relaxed in r²SCAN in their shortest repeat, and scaled to each other method's lattice. PBEsol+SOC has spin–orbit coupling. Sizes are nominal. The ballistic conductance counts the open channels at 300 K, and isn't a resistivity. It hasn't been checked against measurements."}, {"for": ["0.56 nm, of Os4Si4", "0.79 nm, of Os8Si8"], "about": "Plane-wave DFT in VASP, for perfect, free-standing cuts through the crystal, relaxed in r²SCAN in their shortest repeat, and scaled to each other method's lattice. Sizes are nominal. The ballistic conductance counts the open channels at 300 K, and isn't a resistivity. It hasn't been checked against measurements."}], "members": [{"member": "0.48 nm, of Os3Si3", "note": "An atom moved by 0.8 Å from the ideal cut, so this has partly rebuilt itself, and may no longer have the named faces or the crystal's packing. In r²SCAN, PBEsol and RPBE it has a gap, so only thermal carriers conduct, and their number is very unsure, as these functionals usually underestimate gaps. The work function is then counted from within that gap. In r²SCAN two starts ended in different states of the spins. In PBEsol+SOC the conductance changes by over half within 0.1 eV of the chemical potential, so a small error in the levels would move it much.", "r²SCAN": 0.0914, "PBEsol": 0.166, "RPBE": 0.212, "PBEsol+SOC": 0.576}, {"member": "0.56 nm, of Os4Si4", "note": "It has moments in r²SCAN, unlike the bulk in these runs. r²SCAN tends to overestimate a metal's moments, so they may be too large or spurious.", "r²SCAN": 0.711, "PBEsol": 1.01, "RPBE": 0.816}, {"member": "0.79 nm, of Os8Si8", "note": "It has moments in r²SCAN, unlike the bulk in these runs. r²SCAN tends to overestimate a metal's moments, so they may be too large or spurious.", "r²SCAN": 0.808, "PBEsol": 1.01, "RPBE": 0.902}, {"member": "0.97 nm, of Os12Si12", "r²SCAN": 0.738, "PBEsol": 0.735, "RPBE": 0.72, "PBEsol+SOC": 0.719}, {"member": "1.18 nm, of Os18Si18", "note": "It has moments in r²SCAN, unlike the bulk in these runs. r²SCAN tends to overestimate a metal's moments, so they may be too large or spurious. The methods differ by over half on the largest moment, which is part of their spread. Its moments gain only 20 meV, on few k-points, and weren't checked on denser ones, which removed some such gains in other wires.", "r²SCAN": 0.51, "PBEsol": 0.697, "RPBE": 0.667, "PBEsol+SOC": 0.529}], "agreement": {"margin": 0.01, "all methods": {"on_each_member's_sign": {"agree": 5, "disagree": 0}, "on_each_pair's_order": {"agree": 7, "disagree": 2, "too_close_to_tell": 1}}, "PBEsol against r²SCAN": {"on_each_member's_sign": {"agree": 5, "disagree": 0}, "on_each_pair's_order": {"agree": 8, "disagree": 1, "too_close_to_tell": 1}, "mean_difference": 0.152, "mean_absolute_difference_as_percent_of_the_mean_size": 26.8, "mean_absolute_difference_in_changes_between_members_as_percent_of_their_mean_size": 44.0}, "RPBE against r²SCAN": {"on_each_member's_sign": {"agree": 5, "disagree": 0}, "on_each_pair's_order": {"agree": 9, "disagree": 1}, "mean_difference": 0.0917, "mean_absolute_difference_as_percent_of_the_mean_size": 17.3, "mean_absolute_difference_in_changes_between_members_as_percent_of_their_mean_size": 22.7}, "PBEsol+SOC against r²SCAN": {"on_each_member's_sign": {"agree": 3, "disagree": 0}, "on_each_pair's_order": {"agree": 2, "disagree": 1}, "mean_difference": 0.162, "mean_absolute_difference_as_percent_of_the_mean_size": 39.0, "mean_absolute_difference_in_changes_between_members_as_percent_of_their_mean_size": 77.9}}}, {"quantity": "the excess energy over the bulk and any surplus element, for the nominal surface, in J/m²", "methods_and_checks": [{"for": ["0.48 nm, of Os3Si3", "0.97 nm, of Os12Si12", "1.18 nm, of Os18Si18"], "about": "Plane-wave DFT in VASP, for perfect, free-standing cuts through the crystal, relaxed in r²SCAN in their shortest repeat, and scaled to each other method's lattice. PBEsol+SOC has spin–orbit coupling. Sizes are nominal. The ballistic conductance counts the open channels at 300 K, and isn't a resistivity. It hasn't been checked against measurements."}, {"for": ["0.56 nm, of Os4Si4", "0.79 nm, of Os8Si8"], "about": "Plane-wave DFT in VASP, for perfect, free-standing cuts through the crystal, relaxed in r²SCAN in their shortest repeat, and scaled to each other method's lattice. Sizes are nominal. The ballistic conductance counts the open channels at 300 K, and isn't a resistivity. It hasn't been checked against measurements."}], "members": [{"member": "0.48 nm, of Os3Si3", "note": "An atom moved by 0.8 Å from the ideal cut, so this has partly rebuilt itself, and may no longer have the named faces or the crystal's packing. In r²SCAN, PBEsol and RPBE it has a gap, so only thermal carriers conduct, and their number is very unsure, as these functionals usually underestimate gaps. The work function is then counted from within that gap. In r²SCAN two starts ended in different states of the spins. In PBEsol+SOC the conductance changes by over half within 0.1 eV of the chemical potential, so a small error in the levels would move it much.", "r²SCAN": 2.7, "PBEsol": 2.92, "RPBE": 2.27}, {"member": "0.56 nm, of Os4Si4", "note": "It has moments in r²SCAN, unlike the bulk in these runs. r²SCAN tends to overestimate a metal's moments, so they may be too large or spurious.", "r²SCAN": 2.63, "PBEsol": 2.85, "RPBE": 2.24}, {"member": "0.79 nm, of Os8Si8", "note": "It has moments in r²SCAN, unlike the bulk in these runs. r²SCAN tends to overestimate a metal's moments, so they may be too large or spurious.", "r²SCAN": 2.69, "PBEsol": 2.94, "RPBE": 2.32}, {"member": "0.97 nm, of Os12Si12", "r²SCAN": 2.5, "PBEsol": 2.72, "RPBE": 2.13}, {"member": "1.18 nm, of Os18Si18", "note": "It has moments in r²SCAN, unlike the bulk in these runs. r²SCAN tends to overestimate a metal's moments, so they may be too large or spurious. The methods differ by over half on the largest moment, which is part of their spread. Its moments gain only 20 meV, on few k-points, and weren't checked on denser ones, which removed some such gains in other wires.", "r²SCAN": 2.55, "PBEsol": 2.75, "RPBE": 2.17}], "agreement": {"margin": 0.03, "all methods": {"on_each_member's_sign": {"agree": 5, "disagree": 0}, "on_each_pair's_order": {"agree": 7, "disagree": 0, "too_close_to_tell": 3}}, "PBEsol against r²SCAN": {"on_each_member's_sign": {"agree": 5, "disagree": 0}, "on_each_pair's_order": {"agree": 8, "disagree": 0, "too_close_to_tell": 2}, "mean_difference": 0.222, "mean_absolute_difference_as_percent_of_the_mean_size": 8.5, "mean_absolute_difference_in_changes_between_members_as_percent_of_their_mean_size": 18.5}, "RPBE against r²SCAN": {"on_each_member's_sign": {"agree": 5, "disagree": 0}, "on_each_pair's_order": {"agree": 8, "disagree": 0, "too_close_to_tell": 2}, "mean_difference": -0.388, "mean_absolute_difference_as_percent_of_the_mean_size": 14.8, "mean_absolute_difference_in_changes_between_members_as_percent_of_their_mean_size": 25.9}}}]}